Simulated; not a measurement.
{"property": "local vibrational modes of a defect", "host": "bixbyite In₂O₃", "formula": "In2O3", "defect": "C on a site of O", "symbol": "C_O", "charge": "+2", "space_group_of_the_host": "Ia-3", "series": ["Local modes of an atom on a site of O in bixbyite In₂O₃", "Local modes of C_O in bixbyite In₂O₃, by charge", "Local modes of C_O(+2) across hosts"], "method": "Every value is calculated by DFT, and not measured, in the plane-wave PAW program VASP 6.6.1, and is in the meta-GGA r²SCAN unless it's under another method's name. The cell has 80 sites, on the lattice of r²SCAN in our DFT code, with one mean-value k-point, a cutoff of 500 eV and the PAW files C_GW_new, In_d and O_GW_new. Its charge has a uniform background, and its forces no correction for that. Each run began with a rough one in PBEsol, from neutral atoms, whose mismatch in charge can set off a BRMIX warning there. The form and spin that it starts from were the lowest at this charge in HSE06, in a search of many sites, shapes and spins in our DFT code, on an earlier build, in which this charge is stable for some Fermi levels. That leaves out states whose carrier spreads into the host's bands. Such a search misses a lower form in about 4% of cases. r²SCAN relaxed that start, and moved the light atom (C#1) by ±0.02 Å along three axes. The other force constants began as the perfect supercell's in r²SCAN, with guessed springs for new bonds. Those that a local mode needs were then calculated, by further moves along it, until at least 95% of it lay along calculated moves. That analysis is by our own code. To compare methods, the screened hybrid HSE06 and the GGAs PBEsol and RPBE were each set to relax the defect in that cell, and to move it there along the highest of those modes, up to three (only the highest of a degenerate set), allowing for a small change in their shape. All keep that one lattice. Each method's own would change its values. There is no dispersion term, spin–orbit coupling, temperature or zero-point expansion of the lattice.", "lab_check": "For modes of heavier atoms, r²SCAN passed a check against 45 measured lines in semiconductors, with none in an oxide. It found no mode for one. Its harmonic values of the rest were 2.0% off on average and 9% at worst, and its changes between defects in one host were 8% off, with the right sign in 269 of the 270 that were over 3%. HSE06 was about 2% off, and PBEsol and RPBE 3 to 4% too low. Over both H and heavier atoms, 45 isotope shifts were 4.6% off. Most of the measured lines were read in abstracts, reviews and tables, and no mode in a gap of the host's bands was among them.", "known_error": "In 95 defects in oxides, nitrides and other crystals with wide gaps, a cell of about twice this size changed local modes by 0.5% on average and 2.6% at most, but for one that relaxed otherwise. A 2×2×2 k-mesh changed those of about 120 defects by 0.2% on average and 3% at most. Harder PAW files at 950 eV changed 115 defects' modes by 0.5% on average and 7% at most. Moving every atom changed three defects' by at most 0.2%. A mode near a band's edge can count as local in one cell and not in another, and one can be missed if it's weakly localised, above all in a gap, or if it lies mostly on a displaced neighbour. Under 1,000 cm⁻¹ HSE06's values, which come from its forces, are now and then rough. ", "definitions": "A local mode here lies outside the perfect crystal's phonon bands (over 1% above their top, or in a gap and 2.5% clear of them), and has at least 30% of its kinetic energy on the light atoms and their neighbours. The defect's other atoms may have modes of their own, which are given apart, and only where they were calculated and lie over 2% above the bands. The point group is that of the atoms within about 3 Å of the defect, to 0.05 Å. Modes that it makes degenerate are given as one, at their mean, since the cell's shape and its k-points can split them, and can lower the point group too. Wavenumbers are harmonic unless they're called anharmonic, and are for each element's commonest isotope. Whether a mode shows in infrared absorption or Raman scattering isn't calculated. A light atom's force constants and own wavenumbers are with every other atom held, along its three principal axes, and aren't lines of a spectrum. Its quartiles are those of the wavenumbers among which its kinetic energy along that axis is shared once all atoms move. Inside the host's bands these are rough, since they rest mostly on the perfect crystal's force constants, and are no sharp lines. A small v is a vacancy.", "notes": ["The perfect host's force constants were calculated with the PAW file In_d_GW in place of In_d."], "structure_in_r²SCAN": {"shape": "One C lies between the sites, with 2 O at 1.27 to 1.30 Å and 2 In at 2.20 to 2.58 Å. A 4-fold site of O is empty, 2.29 Å from the C. Of the host's other atoms, these have drawn apart: In–O from 2.18 to 2.95 Å and In–O from 2.23 to 3.15 Å.", "point_group": "C1", "atoms_Å": {"C#1": "0.000 0.000 0.000", "O#2": "0.852 0.900 -0.268", "O#3": "-1.144 0.127 -0.614", "In#4": "-0.131 -1.979 0.962", "In#5": "-0.130 0.804 -2.452"}, "largest_force_left_eV/Å": 0.007}, "electrons_in_r²SCAN": {"net_spin_μB": 0, "least_gap_within_one_spin_at_the_k_point_eV": 1.2, "energies_of_other_net_spins_above_it_unrelaxed_eV": {"2 μB": 1.12}}, "top_of_the_host's_phonon_bands_in_r²SCAN": "628 cm⁻¹, from the force constants of a perfect cell of 160 sites. Those lack the long-range field of the longest longitudinal optical waves, which may lie higher, or in a gap. Without that field a gap among the optical bands can also close, and a mode in it then isn't listed.", "local_modes": [{"r²SCAN_wavenumber_cm⁻¹": 1428, "degeneracy": 1, "lies": "127% above the host's phonon bands", "motion": "It mainly stretches O#2–C#1.", "shares_of_its_kinetic_energy": {"C#1": 0.63, "O#2": 0.36}, "moves_for_a_longest_of_1": {"C#1": "-0.59 -0.75 0.30", "O#2": "0.43 0.47 -0.14"}, "changes_of_bonds_with_those_moves": {"C#1–O#2": 1.65, "C#1–O#3": -0.29, "C#1–In#4": -0.85, "C#1–In#5": 0.49}, "direction_of_C#1's_move": "19° from a ⟨110⟩ direction", "isotopes_in_r²SCAN": [{"change": "¹³C in place of ¹²C at C#1", "wavenumber_cm⁻¹": 1393, "shift_cm⁻¹": -35.1}, {"change": "¹⁸O in place of ¹⁶O at O#2", "wavenumber_cm⁻¹": 1399, "shift_cm⁻¹": -28.8}], "by_method_cm⁻¹": {"r²SCAN": 1428, "HSE06": 1498, "PBEsol": 1408, "RPBE": 1404}, "methods'_range_as_%_of_their_mean": 6.5}, {"r²SCAN_wavenumber_cm⁻¹": 1268, "degeneracy": 1, "lies": "102% above the host's phonon bands", "motion": "It mainly stretches O#3–C#1.", "shares_of_its_kinetic_energy": {"C#1": 0.61, "O#3": 0.38}, "moves_for_a_longest_of_1": {"C#1": "0.76 -0.29 0.58", "O#2": "-0.01 0.06 -0.06", "O#3": "-0.58 0.12 -0.34"}, "changes_of_bonds_with_those_moves": {"C#1–O#2": -0.13, "C#1–O#3": 1.64, "C#1–In#4": -0.48, "C#1–In#5": 0.68}, "direction_of_C#1's_move": "19° from a ⟨110⟩ direction", "isotopes_in_r²SCAN": [{"change": "¹³C in place of ¹²C at C#1", "wavenumber_cm⁻¹": 1238, "shift_cm⁻¹": -30.2}, {"change": "¹⁸O in place of ¹⁶O at O#3", "wavenumber_cm⁻¹": 1242, "shift_cm⁻¹": -26.4}], "by_method_cm⁻¹": {"r²SCAN": 1268, "HSE06": 1330, "PBEsol": 1276, "RPBE": 1249}, "methods'_range_as_%_of_their_mean": 6.3}, {"r²SCAN_wavenumber_cm⁻¹": 841, "degeneracy": 1, "lies": "34% above the host's phonon bands", "shares_of_its_kinetic_energy": {"O#2": 0.41, "O#3": 0.4, "C#1": 0.18}, "moves_for_a_longest_of_1": {"C#1": "-0.10 0.59 -0.49", "O#2": "0.93 0.16 0.34", "O#3": "-0.84 -0.49 0.04"}, "changes_of_bonds_with_those_moves": {"C#1–O#2": 0.21, "C#1–O#3": 0.3, "C#1–In#4": 0.76, "C#1–In#5": -0.66}, "isotopes_in_r²SCAN": [{"change": "¹³C in place of ¹²C at C#1", "wavenumber_cm⁻¹": 835, "shift_cm⁻¹": -6.5}], "by_method_cm⁻¹": {"r²SCAN": 841, "HSE06": 859, "PBEsol": 832, "RPBE": 815}, "methods'_range_as_%_of_their_mean": 5.2}], "light_atoms_in_r²SCAN": [{"atom": "C#1", "neighbours_Å": {"O#2": 1.268, "O#3": 1.305, "In#4": 2.204, "In#5": 2.584}, "principal_axes": [{"axis": "-0.56 -0.76 0.33", "force_constant_eV/Å²": 60.8, "own_wavenumber_cm⁻¹": 1173, "quartiles_cm⁻¹": [440, 1430, 1430]}, {"axis": "0.76 -0.30 0.58", "force_constant_eV/Å²": 47.4, "own_wavenumber_cm⁻¹": 1037, "quartiles_cm⁻¹": [370, 1270, 1270]}, {"axis": "0.34 -0.57 -0.74", "force_constant_eV/Å²": 9.13, "own_wavenumber_cm⁻¹": 455, "quartiles_cm⁻¹": [420, 480, 510]}]}], "bonds_by_method_Å": {"mean from C#1 to O#2 and O#3": {"r²SCAN": 1.286, "HSE06": 1.277, "PBEsol": 1.289, "RPBE": 1.294}}, "host_crystal": {"primitive_cell_Å": ["5.0785 5.0785 5.0785", "5.0785 -5.0785 -5.0785", "-5.0785 5.0785 -5.0785"], "supercell_matrices": {"80 sites": [[1, 0, 1], [0, 1, 1], [-1, -1, 0]]}}, "run_times": ["r²SCAN relaxation, force constants and local modes, in VASP, in the small cell (80 atoms): 2,444 s on 16 vCPUs (AMD EPYC).", "HSE06 relaxation and displacements, in VASP, in the small cell (80 atoms): 4,438 s on 32 vCPUs (AMD EPYC).", "PBEsol relaxation and displacements, in VASP, in the small cell (80 atoms): 1,313 s on 16 vCPUs (AMD EPYC).", "RPBE relaxation and displacements, in VASP, in the small cell (80 atoms): 527 s on 16 vCPUs (AMD EPYC).", "r²SCAN single point at another spin, in VASP, in the small cell (80 atoms): 228 s on 16 vCPUs (Intel Xeon)."]}